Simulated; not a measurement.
{"property": "ideal tensile strength", "host": "Cu", "host_structure": "fcc", "load": "tension along [1 1 0]", "guest": "Pb on 1 of 16 Cu sites", "cell": "Cu15Pb", "series": ["The ideal strength of fcc Cu in tension along [1 1 0], with a guest on 1 of 16 Cu sites", "The ideal strength of fcc Cu in tension along [1 1 0], by its share of Pb on Cu sites"], "definition": "The crystal is stretched along [1 1 0], which is z, with its atoms and the other five stresses relaxed. The x axis is along [0 0 1]. The guests form an ordered, neutral superlattice, whether or not so much would dissolve. Its planes of guests can set the peak, so a random solution's strength may be quite different. The ideal strength is the first peak of the true stress against the engineering strain, along a path that keeps the cell's periodicity and the symmetry that the load leaves. It is an upper bound for a crystal with no defects, and real ones usually fail far below it.", "method": "r²SCAN, PBEsol and RPBE each relaxed the crystal and followed its own path, in VASP 6.6.1 (a patched build), in a cell of 16 atoms with 729 k-points and Methfessel–Paxton smearing of 0.5 eV. All values are from plane waves to 600 eV and the PAW datasets Cu_GW and Pb_d_GW. Stresses were corrected for the basis's Pulay stress. An optimiser of ours relaxed whatever the load's symmetry leaves free, until what was left should change the stress by about 1% or 0.02 GPa, though a point, even the peak, can be some 6% high where the crystal is about to give way. The highest point was then nudged, within that symmetry, and relaxed again more tightly. A fall of under 2% or 0.12 GPa isn't counted as a peak. The peak is the highest calculated point, so its strain can be off by half a step, and its stress can be about 2% low. The runs had no spin. With no load, the cell was also relaxed from a shake, which found nothing over 0.015 eV lower. The pure host's path, on its own usual k-mesh, was tested near its highest stress, and further back if it was unstable there. The test took the phonons by finite displacements (Phonopy), at the 32 wavevectors of a supercell of 32 atoms with 288 k-points, and long waves in every direction from the elastic constants under that stress. It misses instabilities at other wavevectors, and any that has healed by that strain. Wavevectors are in the conventional cell's reciprocal vectors. There is no spin–orbit coupling, zero-point motion or temperature.", "known_errors": "Values of this sort haven't been checked against measurements. In a sample of cases, a finer k-mesh with less smearing moved most peaks by under 1%, but several metals' by up to 7%. Where a curve pauses, the mesh can also decide whether that pause counts as the first peak, and so change the value severalfold. Single points in a second code, our DFT code, on the same structures gave most peak stresses within 2%, and all over 1 GPa within 6%. A metal's first slope is less certain than its peak. In tests of a metal with a guest, the finer mesh moved changes from the pure host of under 20% by up to 2 percentage points, so a smaller change means little.", "peak_stress_GPa": {"r2SCAN": 3.76, "PBEsol": 3.84, "RPBE": 3.11}, "agreement": "The methods span 0.73 GPa, or 20% of their mean size.", "strain_at_the_peak_percent": {"r2SCAN": 6.8, "PBEsol": 6.8, "RPBE": 6.9}, "how_the_path_ends": {"r2SCAN, PBEsol and RPBE": "The stress passes through a smooth peak."}, "earlier_instability": "Whether a distortion that the path forbids sets in earlier wasn't tested. In r²SCAN, in the pure host, no tested phonon or long wave is clearly unstable at a strain of 6.2%, where the stress is 98% of its highest.", "pure_host_peak_stress_on_the_same_k_points_GPa": {"r2SCAN": 5.43, "PBEsol": 5.67, "RPBE": 4.43}, "change_from_the_pure_host_percent": {"r2SCAN": -30.8, "PBEsol": -32.3, "RPBE": -29.9}, "agreement_on_the_change": "The methods agree on the sign. They span 2.4 percentage points, or 8% of their mean size.", "unstrained_crystal": {"space_group": "Im-3m (229)", "conventional_cell_to_which_the_indices_refer_as_a_mean_over_the_supercell": {"r2SCAN": {"a_ang": 3.665}, "PBEsol": {"a_ang": 3.651}, "RPBE": {"a_ang": 3.767}}, "volume_that_the_guest_adds_good_to_about_1_r2SCAN_ang3": 14.4, "structure_r2SCAN": {"cell_ang": [[3.665, 0.0, 5.183], [3.665, -5.183, 0.0], [3.665, 5.183, 0.0]], "atoms_ang": ["Cu 1.901 1.344 1.344", "Cu 3.665 2.592 2.592", "Cu 5.429 3.839 3.839", "Cu 1.901 -1.344 1.344", "Cu 3.665 0.000 2.495", "Cu 5.566 1.344 3.839", "Cu 3.665 2.495 0.000", "Cu 3.665 -2.592 2.592", "Cu 5.566 -1.344 3.839", "Cu 3.665 0.000 0.000", "Cu 5.429 1.344 1.344", "Cu 5.429 -3.839 3.839", "Cu 3.665 -2.495 0.000", "Cu 5.429 -1.344 1.344", "Cu 7.330 0.000 2.688", "Pb 0.000 0.000 0.000"]}}, "path_r2SCAN": {"columns": ["strain_percent", "stress_GPa", "energy_meV_per_atom", "volume_change_percent", "strain_along_x_percent", "strain_along_y_percent", "the_Cu–Cu_bond_that_stretches_most_ang"], "rows": ["0.0 | -0.02 | 0.0 | 0.0 | 0.0 | 0.0 | 2.495", "1.0 | 1.12 | 0.4 | 0.3 | -0.9 | 0.1 | 2.526", "2.5 | 2.39 | 2.4 | 0.6 | -2.2 | 0.4 | 2.573", "5.0 | 3.52 | 8.1 | 1.0 | -4.6 | 0.9 | 2.659", "6.2 | 3.71 | 11.4 | 1.1 | -6.0 | 1.2 | 2.702", "6.8 | 3.76 | 12.9 | 1.2 | -6.6 | 1.4 | 2.724", "7.5 | 3.7 | 14.8 | 1.2 | -7.4 | 1.6 | 2.748", "10.0 | 2.64 | 20.5 | 1.0 | -11.1 | 3.2 | 2.844"]}, "path_PBEsol_strain_percent_and_stress_GPa": "0.0 0.05; 1.0 1.12; 2.5 2.45; 5.0 3.65; 6.2 3.82; 6.8 3.84; 7.5 3.82; 10.0 2.9", "path_RPBE_strain_percent_and_stress_GPa": "0.0 0.03; 1.0 0.87; 2.5 1.9; 5.0 2.84; 6.2 3.05; 6.9 3.11; 7.5 3.06; 8.1 2.97; 8.8 2.86; 10.0 2.44", "at_the_highest_stress_r2SCAN": {"space_group": "Fmmm (69)", "stresses_xx_yy_zz_yz_xz_xy_GPa_tension_positive": [0.01, 0.0, 3.76, 0.0, 0.0, 0.0], "bonds_in_the_cell_with_their_lengths_unstrained_and_here_ang": ["2 Cu–Cu: 2.50 to 2.72", "4 Cu–Cu: 2.69 to 2.92", "4 Cu–Cu: 2.59 to 2.77", "4 Cu–Cu: 2.50 to 2.62", "2 Cu–Pb: 2.69 to 2.81", "2 Cu–Cu: 2.50 to 2.55", "4 Cu–Cu: 2.50 to 2.54", "8 more sets", "8 Cu–Cu: 2.59 to 2.55", "8 Cu–Cu: 2.50 to 2.45", "8 Cu–Cu: 2.69 to 2.62"], "structure": {"cell_ang": [[3.423, 0.0, 5.537], [3.423, -5.255, 0.0], [3.423, 5.255, 0.0]], "atoms_ang": ["Cu 1.787 1.361 1.462", "Cu 3.423 2.627 2.769", "Cu 5.060 3.893 4.075", "Cu 1.787 -1.361 1.462", "Cu 3.423 0.000 2.724", "Cu 5.210 1.361 4.075", "Cu 3.423 2.549 0.000", "Cu 3.423 -2.627 2.769", "Cu 5.210 -1.361 4.075", "Cu 3.423 0.000 0.000", "Cu 5.060 1.361 1.462", "Cu 5.060 -3.893 4.075", "Cu 3.423 -2.549 0.000", "Cu 5.060 -1.361 1.462", "Cu 6.846 0.000 2.813", "Pb 0.000 0.000 0.000"]}}, "run_times": ["r²SCAN relaxation of the crystal, in VASP, 2 runs (1 atoms): 19 to 227 s each on 16 vCPUs (AMD EPYC).", "r²SCAN relaxations of the crystal with its guest, in VASP (16 atoms): 1,693 s on 32 vCPUs (AMD EPYC).", "r²SCAN relaxations along the path, in VASP, 4 runs (16 atoms): 1,786 to 2,445 s each on 32 vCPUs (AMD EPYC, Intel Xeon).", "r²SCAN relaxations along the path, in VASP, 3 runs (1 atoms): 494 to 1,448 s each on 16 vCPUs (AMD EPYC).", "r²SCAN phonons and stiffness of the unstrained crystal, in VASP (32 atoms): 7,975 s on 32 vCPUs (AMD EPYC).", "r²SCAN phonons and stiffness of the strained crystal, in VASP (32 atoms): 3,327 s on 32 vCPUs (AMD EPYC).", "PBEsol relaxation of the crystal, in VASP (16 atoms): 258 s on 32 vCPUs (AMD EPYC).", "PBEsol relaxations along the path, in VASP, 2 runs (16 atoms): 1,321 to 1,719 s each on 32 vCPUs (AMD EPYC).", "PBEsol relaxation of the crystal, in VASP (1 atoms): 31 s on 16 vCPUs (AMD EPYC).", "PBEsol relaxations along the path, in VASP (1 atoms): 369 s on 16 vCPUs (AMD EPYC).", "RPBE relaxation of the crystal, in VASP (16 atoms): 263 s on 32 vCPUs (AMD EPYC).", "RPBE relaxations along the path, in VASP, 4 runs (16 atoms): 1,464 to 2,442 s each on 32 vCPUs (AMD EPYC).", "RPBE relaxation of the crystal, in VASP (1 atoms): 19 s on 16 vCPUs (AMD EPYC).", "RPBE relaxations along the path, in VASP (1 atoms): 271 s on 16 vCPUs (AMD EPYC)."]}